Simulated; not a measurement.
{"reaction": "AlH(CH3)2 + CH3SH → AlH(CH3S)(CH3) + CH4", "what": "Protolysis in the gas: the CH3S of CH3SH takes the place of CH3 on Al, and that leaves with its H.", "about": "One reaction of two uncharged molecules in the gas. The first is a precursor for atomic layer or chemical vapour deposition, a fragment of one or the product of its earlier exchanges, and the other a co-reactant, etchant, by-product or radical that it may meet. Such reactions run where doses overlap, and are only analogues of those on a surface. The reaction was listed by rule, so the same pair may react faster in another way, and its molecules may never have been made. Each is taken as a monomer, though some, such as BH3 and many of Al's, dimerise. Formulas show which atoms are joined, and no multiple bonds.", "method": {"program": "PySCF 2.15.1, in Gaussian basis sets with density fitting. Elements beyond Kr have scalar-relativistic core potentials, and lighter ones no relativity.", "search": "The learned potential OrbMol-v2 searched each molecule's shapes, conformers and spins. It sought the path from random guesses with the bonds half made, and by drawing the free molecules together, and followed each saddle down on both sides. Isomers of one complex are taken to interconvert freely.", "structures": "The lowest few forms of each molecule and the lowest path's saddles were relaxed in ωB97X-D3(BJ), in def2-TZVP with def2-SVP on C and H. So were that path's intermediates, and the reactants' complex and the deepest one where the potential binds them by over 34 kJ/mol, in one whole spin. That functional also gave the harmonic vibrations (by finite differences), the dipoles, the Mayer bond orders and the Hirshfeld charges, whose free atoms are spherical, spin-restricted Hartree–Fock ones.", "energies": "Single points on those structures in def2-TZVPD, with no counterpoise correction. ωB97M-V is the main method, and each molecule has the spin that is lowest in it. Open shells are unrestricted, and so is a singlet saddle, pair's complex or molecule with a partly filled d shell, where ωB97X-D3(BJ) finds that lower. Those states were tested for stability only in that functional, from which the others start. The d⁰ molecules of Cr, Ru and Os were tested too, unless a doubt says otherwise, but are taken as open shells only where all four functionals prefer that by 8 kJ/mol or more, since exact exchange favours it. Other singlet molecules are restricted and untested. r²SCAN has no exact exchange, and usually puts barriers too low. Spin–orbit coupling is left out, but for the levels of free O, OH and halogen atoms, which are from separate first-order PBE0 runs in our DFT code.", "CCSD(T)": "On restricted Hartree–Fock orbitals with a frozen core, in def2-TZVPP, plus MP2's change on going to def2-QZVPP. It isn't extrapolated to a complete basis. Transition metals' outer s and p shells, and the d shells of Ga to Br and In to I, are correlated in these valence bases with no counterpoise correction, which overbinds their saddles and complexes (by up to 26 kJ/mol, or 39%, in a few tests in MP2).", "thermal_terms": "Ideal gases at 1 bar, of rigid rotors with unscaled harmonic vibrations, each in one conformer. The entropy of modes under about 100 cm⁻¹ is damped by Grimme's formula. All the methods share these terms.", "rates": "Transition-state theory from the free reactants over each saddle, with Eckart's tunnelling. That is in series with their meeting, as hard spheres 5 Å across, and with the products' parting, by detailed balance with such a meeting (or for a single product, with its falling apart at kT/h). They're forward rates, in the limit of high pressure, with any complex in a steady state. An error of 10 kJ/mol changes one eightfold at 300 °C. The shared entropies' error can be tenfold too, and isn't in the spread."}, "known_errors": ["Against measurements on small molecules, ωB97M-V missed three of our five marks. Its reaction enthalpies are off by 7 kJ/mol on average (8%) in 27 cases with no transition metal, which passed, and by 20 (24%) in 14 with one, which missed. Its 16 rates of abstraction are off threefold on average, which passed. Its 12 other rates are off twentyfold, and their changes between like cases by 106%, which missed. The worst are its only two of transition metals: Ti(NMe2)4 with NH3 is ten million times too slow, for no known reason, and Fe(CO)4 with H2, which changes spin, 20,000 times too fast. Its 20 activation energies are off by 7 kJ/mol (42%), which missed. In that order CCSD(T), which lacks that Ti case, is off by 6%, 16%, elevenfold, eightfold and 21%. Four more cases have no calculated rate. Nearly all the rates are of silanes and germanes, and none is of Mo, W, Ru, Rh or Ir, nor of an exchange between centres, a silylation, an addition to an oxo or a transfer of O.", "In 47 random cases with a rate, most of them small, a separate search from other random starts gave one over ten times higher in 1 (2%), by 300,000 times, and over ten times lower in 2.", "DFT refines only the potential's lowest saddle for a stage, unless that fails. "], "molecules": {"AlH(CH3)2": {"spin": "singlet", "reacting_bonds": ["Al–C 1.95 Å, order 1.06"], "charges_e": ["Al +0.55"], "dipole_D": 0.75, "symmetry_number": 2}, "CH3SH": {"spin": "singlet", "reacting_bonds": ["H–S 1.34 Å, order 0.98"], "dipole_D": 1.59, "symmetry_number": 1}, "AlH(CH3S)(CH3)": {"spin": "singlet", "reacting_bonds": ["Al–S 2.17 Å, order 1.23"], "charges_e": ["Al +0.48"], "dipole_D": 1.02, "symmetry_number": 1}, "CH4": {"spin": "singlet", "reacting_bonds": ["H–C 1.10 Å, order 1.00"], "dipole_D": 0.0, "symmetry_number": 12}}, "reaction_enthalpy_at_298_K_kJ_mol": {"ωB97M-V": -111.5, "PW6B95-D3(BJ)": -117.7, "PBE0-D3(BJ)": -116.0, "r²SCAN-D4": -118.4, "CCSD(T)": -115.3, "range": "6.9 kJ/mol, 6% of their mean size", "signs": "agree"}, "of_which_zero_point_kJ_mol": 8.3, "reaction_entropy_at_298_K_J_mol_K": -31.7, "ωB97M-V_reaction_free_energy_at_1_bar_kJ_mol": {"100 °C": -99.5, "200 °C": -96.1, "300 °C": -92.5, "400 °C": -88.8}, "paths": [{"whole_spin": "singlet", "tries": 128, "path": "The lowest found. A lower one may exist.", "stages": [{"saddle_between": "the reactants' complex and the products' complex, by descents on the potential, whose saddle is like this one", "imaginary_mode_cm-1": "1203i", "enthalpy_over_the_free_reactants_at_298_K_kJ_mol": {"ωB97M-V": 17.4, "PW6B95-D3(BJ)": 7.9, "PBE0-D3(BJ)": -6.1, "r²SCAN-D4": -12.5, "CCSD(T)": 17.5, "range": "30.0 kJ/mol, 244% of their mean size", "signs": "differ"}, "of_which_zero_point_kJ_mol": 2.6, "entropy_at_298_K_J_mol_K": -171.7, "parting": ["Al–C 2.10 Å, order 0.70", "H–S 1.58 Å, order 0.53"], "forming": ["Al–S 2.37 Å, order 0.62", "H–C 1.54 Å, order 0.28"], "other_bonds_between_the_two": ["Al–H 1.84 Å, order 0.15"], "charge_on_the_first_reactants_atoms_e": -0.07, "structure_Å": "Al 0.00 0.00 0.00; C 1.92 0.14 0.29; H 2.18 0.09 1.36; H 2.32 1.09 -0.10; H 2.47 -0.68 -0.21; C -0.93 1.75 0.69; H -0.77 1.36 1.72; H -0.39 2.71 0.65; H -2.01 1.94 0.61; H -0.91 -1.25 0.34; C -2.21 0.05 -2.27; H -2.79 0.60 -3.03; H -2.16 -1.01 -2.54; H -2.71 0.15 -1.30; S -0.53 0.73 -2.19; H -0.77 1.46 -0.81"}], "lowest_complexes_found": [{"what": "the reactants' complex", "enthalpy_over_the_free_reactants_at_298_K_kJ_mol": {"ωB97M-V": -59.3, "PW6B95-D3(BJ)": -61.3, "PBE0-D3(BJ)": -65.8, "r²SCAN-D4": -65.3, "range": "6.5 kJ/mol, 10% of their mean size", "signs": "agree"}, "entropy_at_298_K_J_mol_K": -154.7, "parting": ["Al–C 1.97 Å, order 1.04", "H–S 1.34 Å, order 0.95"], "forming": ["Al–S 2.50 Å, order 0.44", "H–C 3.26 Å, order 0.00"], "charge_on_the_first_reactants_atoms_e": -0.3}]}], "rates": {"°C": [100, 200, 300, 400], "log10_rate_constant_cm3_per_molecule_and_s": {"ωB97M-V": [-17.4, -16.8, -16.4, -16.0], "PW6B95-D3(BJ)": [-16.1, -15.8, -15.5, -15.3], "PBE0-D3(BJ)": [-14.5, -14.5, -14.4, -14.3], "r²SCAN-D4": [-13.6, -13.8, -13.8, -13.8], "CCSD(T)": [-17.4, -16.8, -16.4, -16.0], "range": [3.8, 3.0, 2.6, 2.2]}, "ωB97M-V_log10_chance_per_collision": [-8.0, -7.5, -7.1, -6.8], "ωB97M-V_limited_at_300_°C_by": "a saddle", "ωB97M-V_tunnelling_factor_at_the_highest_saddle": [2.4, 1.7, 1.5, 1.3]}, "run_times": ["search over shapes, conformers and spins, with the learned potential OrbMol-v2, 4 runs (5 to 11 atoms): 9 to 24 s each on 4 vCPUs (AMD EPYC, Intel Xeon).", "ωB97X-D3(BJ) relaxations and vibrations, and single points in four functionals, in PySCF, 4 runs (5 to 11 atoms): 15 to 483 s each on 4 vCPUs (AMD EPYC, Intel Xeon).", "search for a reaction's path, with the learned potential OrbMol-v2, 2 runs (16 atoms): 323 to 395 s each on 16 vCPUs (AMD EPYC).", "ωB97X-D3(BJ) saddle search and vibrations, and single points in four functionals, in PySCF (16 atoms): 314 s on 8 vCPUs (AMD EPYC).", "ωB97X-D3(BJ) relaxation of a complex, its vibrations, and single points in four functionals, in PySCF (16 atoms): 426 s on 8 vCPUs (Intel Xeon).", "CCSD(T) in a triple-zeta basis, and MP2 in that and a quadruple-zeta one, in PySCF (16 atoms): 681 s on 16 vCPUs (AMD EPYC).", "CCSD(T) in a triple-zeta basis, and MP2 in that and a quadruple-zeta one, in PySCF, 3 runs (5 to 10 atoms): 7 to 158 s each on 4 vCPUs (AMD EPYC).", "CCSD(T) in a triple-zeta basis, and MP2 in that and a quadruple-zeta one, in PySCF (11 atoms): 263 s on 8 vCPUs (Intel Xeon)."]}